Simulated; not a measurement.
{"formula": "La2RuRh3", "space_group": "P6_3/mmc", "property": "plasma frequency and Fermi velocity", "method": {"name": "r²SCAN", "program": "The DFT code and BoltzTraP2 26.3.1", "known_error": "In our tests on 28 metals, its plasma frequencies missed the measured ones by 13% in the median and were mostly too high, most of all in the magnets Fe and FeSn, at 1.7 and 2.6 times the measured."}, "notes": ["BoltzTraP2 interpolated the bands from 95 irreducible k-points. The sums over the Fermi surface are at 300 K, without spin–orbit coupling. The plasma frequency is Drude's, unscreened. All electrons are taken to have one mean free path λ, which isn't calculated. Correlations that make electrons heavier are left out."], "values": {"plasma_frequency_eV": 3.16, "rms_fermi_velocity_1e5_m_per_s": 3.97, "resistivity_times_mean_free_path_1e-16_ohm_m2": 21.0, "lowest_plasma_frequency_eV": 2.01, "highest_plasma_frequency_eV": 4.68, "resistivity_times_mean_free_path_along_best_axis_1e-16_ohm_m2": 10.7, "resistivity_times_mean_free_path_along_worst_axis_1e-16_ohm_m2": 40.2}, "structure": {"cell": {"a": 5.434, "c": 8.787}, "sites": [["La", "4f", "1/3", "2/3", 0.0684], ["Ru", "2a", 0, 0, 0], ["Rh", "6h", 0.8348, 0.6696, 0.25]], "relaxed_in": "r²SCAN", "starting_structure": "a guess, made by putting other elements into a known structure and scaling its cell"}, "ground_state": {"method": "r²SCAN", "program": "dft", "energy_above_hull_meV_per_atom": 86, "magnetic_order": "none"}, "notes_on_the_results": {"notes": ["The plasma frequency is 2.01 eV in the ab plane and 4.68 along c, with a root mean square of 3.16. On their own k-mesh, these sums have 0.45 states per eV and atom at the Fermi level.", "The resistivity times λ is 40.2 × 10⁻¹⁶ Ω m² in the ab plane and 10.7 along c, with a harmonic mean of 21.0."]}, "run_times": {"this_property": ["r²SCAN single point with band energies (12 atoms, 245 k-points, bands at 48 k-points): 29 s on 4 vCPUs (AMD EPYC).", "r²SCAN single point with band energies, 2 runs (12 atoms, 245 k-points): 15 s (bands at 95 k-points) and 38 s (bands at 320 k-points) on 16 vCPUs (Intel Xeon).", "BoltzTraP2, band interpolation and Boltzmann transport, 2 runs (12 atoms, 8 bands): 3 s (48 irreducible k-points) and 3 s (95 irreducible k-points) on 4 vCPUs (AMD EPYC).", "Together these used 16 vCPU-minutes."]}}